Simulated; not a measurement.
{"series": "Adsorption of the methylsilanes on TiN(111), with a full layer of NH in the places of the next N", "what_changes": "the number of methyl groups", "about": "These values are gathered from the members' own records, and the series may have further members that aren't given here. A pair of members is compared in the methods that have both. The methods disagree on it if two put it in opposite orders, each by more than any stated margin, and it's otherwise too close to tell if one is within that margin. Signs are counted likewise. A percentage is null where the mean size is within the margin. Agreement between methods doesn't show that they're right.", "quantities": [{"quantity": "adsorption energy, in eV", "methods_and_checks": ["Plane-wave PAW DFT, with one adsorbate in a periodic slab's cell. A learned potential proposed the poses, r²SCAN+rVV10 relaxed the best, and the other functionals took its lowest structure, which they relaxed again on metals and left as it was elsewhere, so another form may be lower in them. Each value is for the lowest structure found in which the adsorbate stays whole, counted from the clean slab and the free adsorbate, and is negative for binding. A member that reacted in every start, or in effect in its lowest structure, is missing. Reactions weren't searched for and no barrier was calculated, so a member with no remark on a lower product may be only metastable too. Members can also differ in their cell, as each one's coverage shows, and unlike surfaces in their slab's thickness and in how fully they're ended."], "members": [{"member": "SiH4", "note": "1.1 per nm²; no bond to the surface; its class is unchecked against measurements", "r²SCAN+rVV10": -0.21, "rev-vdW-DF2": -0.2, "vdW-DF2": -0.21}, {"member": "SiHMe3", "note": "1.1 per nm²; no bond to the surface; its class is unchecked against measurements", "r²SCAN+rVV10": -0.45, "rev-vdW-DF2": -0.39, "vdW-DF2": -0.41}, {"member": "SiMe4", "note": "1.1 per nm²; no bond to the surface; its class is unchecked against measurements", "r²SCAN+rVV10": -0.46, "rev-vdW-DF2": -0.4, "vdW-DF2": -0.42}], "agreement": {"margin": 0.05, "all methods": {"on_each_member's_sign": {"agree": 3, "disagree": 0}, "on_each_pair's_order": {"agree": 2, "disagree": 0, "too_close_to_tell": 1}}, "rev-vdW-DF2 against r²SCAN+rVV10": {"on_each_member's_sign": {"agree": 3, "disagree": 0}, "on_each_pair's_order": {"agree": 2, "disagree": 0, "too_close_to_tell": 1}, "mean_difference": 0.0433, "mean_absolute_difference_as_percent_of_the_mean_size": 11.6, "mean_absolute_difference_in_changes_between_members_as_percent_of_their_mean_size": 20.0}, "vdW-DF2 against r²SCAN+rVV10": {"on_each_member's_sign": {"agree": 3, "disagree": 0}, "on_each_pair's_order": {"agree": 2, "disagree": 0, "too_close_to_tell": 1}, "mean_difference": 0.0267, "mean_absolute_difference_as_percent_of_the_mean_size": 7.1, "mean_absolute_difference_in_changes_between_members_as_percent_of_their_mean_size": 16.0}}}]}